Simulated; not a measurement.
{"material": "I4mm BaSrTi₂O₆(110) [perovskite (100)] on P4mm PbTiO₃(100)", "family": "junctions of semiconductors and insulators", "design": {"substrate": "PbTiO3", "film": "BaSrTi2O6", "fit": 1}, "method": "One abrupt interface between two stoichiometric slabs in vacuum, at 0 K, with the film strained to the substrate. Indices are on the axes of each space group's standard setting. Each crystal was relaxed beforehand in r²SCAN+rVV10 in VASP. The learned potential PET-MAD ranked its faces and endings, and with D3 chose the arrangement, and but for magnetic metals and some other magnets set the film's thinning and inner displacements and each slab's far face, which DFT holds as they are. r²SCAN+rVV10 in our DFT code (PAW, 480 eV, dipole correction) relaxed up to 6 Å on each side of the interface, and the same atoms of each slab alone, for up to three pairs of endings. The values are those of the pair with the highest work of separation less the cost of its two cuts, which is the potential's less what the bare slabs gain in DFT. Band edges are those of the unstrained bulk crystals in HSE06, plus any spin–orbit shift from r²SCAN in VASP, lined up by the atoms' potentials in each slab's middle, and followed to the interface along any field there.", "check_against_measurements": {"summary": "The valence offsets were compared with published measurements on 103 pairs, whatever face was measured, and the conduction offsets on 40, many of them derived from measured gaps. They were 0.91 and 0.93 eV off (root mean square). Half of the valence offsets were within 0.38 eV, but 19 missed by over 1 eV, and the worst by 3.9 eV. Sorted afterwards, those with a face that is said to be made neutral by a partly filled plane, or with a warning of a field, did no better than predicting no change, and those with a gap of over 6 eV were about 1.2 eV off. The work and the dipole are unchecked. About a fifth of the library was added after this comparison: most of its magnets, ordered alloys and semimetals, every crystal of over 24 atoms, and those with Pr, Nd or a noble gas.", "properties": {"valence offset": {"bar": "missed, with a mean error in a change of 0.92 eV, against a bar of 0.35 and 1.76 for predicting no change", "least_change_taken_as_resolved": "0.95 eV"}, "conduction offset": {"bar": "missed, with a mean error in a change of 0.70 eV, against a bar of 0.35 and 1.42 for predicting no change", "least_change_taken_as_resolved": "0.95 eV"}}}, "known_limit": "Our DFT code often warns that a k-mesh, which is shifted off Γ, lacks the crystal's symmetry. For 107 bulk crystals with that warning, the HSE06 gaps were within 0.1 eV of VASP's. Its effect on the slabs is untested.", "warnings": ["BaSrTi₂O₆ is a small ordered cell, which stands for a crystal whose mixed atoms are usually disordered. Its gap and band edges may differ from a random one's by a few tenths of an eV.", "Nothing tests how far the two crystals would react in time, or whether this interface could be grown. Other faces, endings or oxygen contents can give very different values."], "substrate": {"formula": "PbTiO3", "space_group": "P4mm", "lattice_lengths_A": [3.895, 3.895, 4.133], "face": "(100)", "cells_in_the_ending": 1, "outer_planes_before_relaxing": "TiO₂, PbO at 1.9 Å", "on_the_relaxed_bare_face": "each element's outermost atom lies at a depth of 0.0 Å for O, 0.2 Å for Ti and 1.8 Å for Pb", "hse06_gap_eV": 2.86, "r2scan_rvv10_gap_without_spin_orbit_coupling_eV": 2.0, "spin_orbit_coupling_included": true, "bare_ionisation_energy_eV": 6.13, "bare_electron_affinity_eV": 3.27}, "film": {"formula": "BaSrTi2O6", "space_group": "I4mm", "lattice_lengths_A": [5.577, 5.577, 7.928], "face": "(110)", "cells_in_the_ending": 1, "outer_planes_before_relaxing": "BaSrO₂, Ti₂O₄ at 2.0 Å", "on_the_relaxed_bare_face": "each element's outermost atom lies at a depth of 0.0 Å for Ba, 0.0 Å for O, 0.3 Å for Sr and 1.9 Å for Ti", "note": "The lattice lengths are the unstrained crystal's, and the bare levels the strained film's.", "hse06_gap_eV": 3.31, "r2scan_rvv10_gap_without_spin_orbit_coupling_eV": 2.23, "spin_orbit_coupling_included": true, "bare_ionisation_energy_eV": 4.23, "bare_electron_affinity_eV": 0.93}, "fit": "1 cell of BaSrTi₂O₆(110) on 2 of PbTiO₃(100), with [1-1-1] along [011], in 32.2 Å² and 100 atoms; the film is strained by +4.3% and −1.2% in the plane and −0.6% along its normal", "values": {"valence_offset_eV": -0.91, "conduction_offset_eV": -0.46, "work_of_separation_J_per_m2": 2.75, "shortest_distance_across_A": 1.95, "interface_dipole_eV": -2.8, "alignment": "staggered (type II), with the lower conduction edge in BaSrTi₂O₆ and the higher valence edge in PbTiO₃"}, "standard_errors": {}, "definitions": {"valence_offset_eV": "The film's valence edge less the substrate's.", "conduction_offset_eV": "The film's conduction edge less the substrate's.", "work_of_separation_J_per_m2": "The energy to part the interface into two relaxed slabs, with the film still strained.", "shortest_distance_across_A": "The shortest distance between an atom of the substrate and one of the film.", "interface_dipole_eV": "How far joining raises the film's levels against the substrate's, from where a common vacuum level puts them."}, "search": ["the learned potential PET-MAD, with D3's dispersion, relaxed 64 placings of 4 pairs of endings, and has a work of separation of 2.76 J/m² for this one", "PbTiO₃ ends, before relaxing and in one cell of its face, in TiO₂, PbO at 1.9 Å", "BaSrTi₂O₆ ends, before relaxing and in one cell of its face, in BaSrO₂, Ti₂O₄ at 2.0 Å", "BaSrTi₂O₆'s indices are on its ordered cell's axes, and its (110) is the (100) face of its parent perovskite"], "other_endings": ["in the same DFT with BaSrTi₂O₆ ending in Ti₂O₄, BaSrO₂ at 2.0 Å, which ranks 0.26 J/m² behind: valence offset −0.90 eV, conduction offset −0.46 eV, dipole +0.28 eV and work of separation 2.49 J/m², with a bare ionisation energy of 7.31 eV for BaSrTi₂O₆ and O–Ti nearest across (its joined cell's furthest atom, of O, moved 0.24 Å)", "in the same DFT with PbTiO₃ ending in PbO, TiO₂ at 1.9 Å and BaSrTi₂O₆ ending in Ti₂O₄, BaSrO₂ at 2.0 Å, which ranks 0.61 J/m² behind: valence offset −0.84 eV, conduction offset −0.39 eV, dipole +1.30 eV and work of separation 2.15 J/m², with a bare ionisation energy of 5.18 eV for PbTiO₃, a bare ionisation energy of 7.31 eV for BaSrTi₂O₆ and Ti–O nearest across (its joined cell's furthest atom, of O, moved 0.12 Å)"], "bonding": "shortest distance across 1.95 Å (O–Ti, the film's atom first); contacts within 1.17 times their covalent radii and 0.7 Å of both atoms' shortest: O–Ti 6.2 per nm² at 1.95–1.96 Å, Sr–O 9.3 per nm² at 2.66–2.68 Å, Ba–O 12.4 per nm² at 2.72–2.93 Å", "structure": {"cell_A": [[3.895, 4.133, 0.0], [-3.895, 4.133, 0.0], [0.0, 0.0, 50.4]], "symbols": "Pb O Ti O O Pb O Ti O O Pb O Ti O O Pb O Ti O O Pb O Ti O O Pb O Ti O O Pb O Ti O O Pb O Ti O O Pb O Ti O O Pb O Ti O O O Ti Ti O O O Ba Sr O O O Ti Ti O O O Ba Sr O O O Ti Ti O O O Ba Sr O O O Ti Ti O O O Ba Sr O O O Ti Ti O O O Ba Sr O O", "substrate_atoms": 50, "positions_from_the_learned_potential_A": [[0.01, 8.09, 6.66], [1.95, 2.58, 6.65], [1.95, 2.21, 8.5], [-1.95, 4.57, 8.51], [-0.0, 2.58, 8.53], [0.01, 8.25, 10.53], [1.94, 2.56, 10.5], [1.95, 2.23, 12.44], [-1.95, 4.58, 12.44], [0.0, 2.54, 12.44], [-0.0, 0.02, 14.39], [1.95, 2.54, 14.39], [1.95, 2.23, 16.33], [-1.95, 4.58, 16.33], [0.0, 2.54, 16.33], [-0.0, 0.02, 18.28], [1.95, 2.54, 18.28], [1.95, 2.22, 20.23], [-1.94, 4.59, 20.22], [0.0, 2.56, 20.22], [-0.0, 8.25, 22.2], [1.95, 2.56, 22.16], [1.93, 2.23, 24.13], [-2.03, 4.58, 24.16], [0.0, 2.53, 24.09], [0.01, 3.96, 6.66], [-1.95, 2.58, 6.65], [-1.94, 2.21, 8.5], [1.94, 4.57, 8.51], [-0.0, 6.71, 8.53], [0.01, 4.12, 10.53], [-1.95, 2.56, 10.5], [-1.95, 2.23, 12.44], [1.95, 4.58, 12.44], [-0.0, 6.68, 12.44], [-0.0, 4.15, 14.39], [-1.95, 2.54, 14.39], [-1.95, 2.23, 16.33], [1.95, 4.58, 16.33], [-0.0, 6.68, 16.33], [-0.0, 4.15, 18.28], [-1.95, 2.54, 18.28], [-1.95, 2.22, 20.23], [1.94, 4.59, 20.22], [0.0, 6.68, 20.22], [0.0, 4.12, 22.14], [-1.95, 2.56, 22.16], [-1.94, 2.23, 24.12], [2.03, 4.58, 24.16], [0.0, 6.61, 24.11], [0.01, 2.52, 43.75], [1.93, 2.25, 43.56], [-1.93, 2.25, 43.56], [-2.01, 4.62, 43.6], [2.02, 4.62, 43.59], [0.01, 6.59, 43.71], [0.0, 4.41, 41.78], [-0.0, 0.18, 41.84], [-1.94, 2.46, 41.71], [1.95, 2.45, 41.71], [0.0, 6.61, 39.78], [-1.96, 2.25, 39.73], [1.94, 2.25, 39.73], [1.94, 4.58, 39.75], [-1.93, 4.58, 39.74], [0.0, 2.47, 39.73], [-0.0, 0.27, 37.8], [-0.0, 4.33, 37.8], [1.94, 2.45, 37.8], [-1.94, 2.44, 37.8], [0.01, 2.46, 35.86], [1.94, 2.26, 35.84], [-1.96, 2.26, 35.84], [-1.93, 4.56, 35.85], [1.96, 4.56, 35.83], [0.01, 6.59, 35.83], [-0.0, 4.4, 33.88], [-0.0, 0.19, 33.88], [-1.96, 2.45, 33.88], [1.96, 2.44, 33.88], [0.01, 6.59, 31.94], [-1.96, 2.26, 31.92], [1.94, 2.26, 31.92], [1.96, 4.56, 31.93], [-1.93, 4.56, 31.91], [0.01, 2.46, 31.9], [-0.0, 0.26, 29.97], [-0.0, 4.31, 29.97], [1.94, 2.46, 29.97], [-1.93, 2.45, 29.97], [0.0, 2.46, 28.03], [1.94, 2.26, 28.02], [-1.95, 2.25, 28.02], [-1.94, 4.57, 28.02], [1.95, 4.57, 28.01], [0.0, 6.6, 27.99], [-0.0, 4.4, 26.06], [-0.0, 0.16, 26.06], [-1.95, 2.46, 26.06], [1.96, 2.46, 26.06]], "relaxed_positions_A": [[0.01, 8.09, 6.66], [1.95, 2.58, 6.65], [1.95, 2.21, 8.5], [-1.95, 4.57, 8.51], [-0.0, 2.58, 8.53], [0.01, 8.25, 10.53], [1.94, 2.56, 10.5], [1.95, 2.23, 12.44], [-1.95, 4.58, 12.44], [0.0, 2.54, 12.44], [0.0, 0.02, 14.39], [1.95, 2.54, 14.39], [1.95, 2.23, 16.33], [-1.95, 4.58, 16.33], [0.0, 2.54, 16.33], [0.0, 0.02, 18.28], [1.95, 2.54, 18.28], [1.95, 2.23, 20.22], [-1.94, 4.59, 20.22], [0.0, 2.55, 20.23], [-0.0, 8.26, 22.19], [1.95, 2.55, 22.17], [1.93, 2.24, 24.12], [-2.03, 4.58, 24.16], [0.0, 2.54, 24.09], [0.01, 3.96, 6.66], [-1.95, 2.58, 6.65], [-1.94, 2.21, 8.5], [1.94, 4.57, 8.51], [-0.0, 6.71, 8.53], [0.01, 4.12, 10.53], [-1.95, 2.56, 10.5], [-1.95, 2.23, 12.44], [1.95, 4.58, 12.44], [0.0, 6.68, 12.44], [0.0, 4.15, 14.39], [-1.95, 2.54, 14.39], [-1.95, 2.23, 16.33], [1.95, 4.58, 16.33], [0.0, 6.68, 16.33], [0.0, 4.15, 18.28], [-1.95, 2.54, 18.28], [-1.95, 2.23, 20.22], [1.94, 4.59, 20.22], [0.0, 6.68, 20.22], [-0.0, 4.13, 22.14], [-1.95, 2.55, 22.17], [-1.94, 2.24, 24.12], [2.03, 4.58, 24.16], [0.0, 6.61, 24.12], [0.01, 2.52, 43.75], [1.93, 2.25, 43.56], [-1.93, 2.25, 43.56], [-2.02, 4.62, 43.6], [2.02, 4.62, 43.6], [0.0, 6.59, 43.71], [0.0, 4.41, 41.79], [-0.0, 0.18, 41.84], [-1.94, 2.46, 41.71], [1.95, 2.45, 41.71], [0.0, 6.61, 39.78], [-1.96, 2.26, 39.74], [1.94, 2.26, 39.74], [1.94, 4.58, 39.75], [-1.93, 4.58, 39.75], [0.0, 2.48, 39.74], [-0.0, 0.27, 37.81], [-0.0, 4.33, 37.81], [1.94, 2.46, 37.81], [-1.94, 2.44, 37.81], [0.0, 2.46, 35.86], [1.94, 2.26, 35.85], [-1.96, 2.26, 35.84], [-1.93, 4.57, 35.85], [1.96, 4.57, 35.84], [0.0, 6.59, 35.83], [-0.0, 4.4, 33.89], [-0.0, 0.19, 33.89], [-1.96, 2.46, 33.89], [1.96, 2.44, 33.89], [0.0, 6.59, 31.94], [-1.96, 2.26, 31.93], [1.94, 2.26, 31.92], [1.96, 4.57, 31.93], [-1.93, 4.57, 31.92], [0.0, 2.46, 31.91], [-0.0, 0.27, 29.97], [-0.0, 4.32, 29.97], [1.94, 2.46, 29.97], [-1.94, 2.45, 29.97], [0.0, 2.46, 28.04], [1.94, 2.26, 28.02], [-1.95, 2.26, 28.02], [-1.94, 4.57, 28.02], [1.94, 4.57, 28.02], [0.0, 6.6, 28.0], [-0.0, 4.41, 26.06], [-0.0, 0.17, 26.06], [-1.95, 2.46, 26.07], [1.96, 2.46, 26.07]], "largest_force_eV_per_A": 0.03}, "notes_on_the_results": {"warnings": ["In the slab of BaSrTi₂O₆, the elements' potentials have shifted from the bulk's by amounts that differ by 0.34 eV, and their mean places its edges."]}, "run_times": ["structure search with the learned potential PET-MAD and D3 (100 atoms): 193 s on 16 vCPUs (Intel Xeon).", "r²SCAN+rVV10 potentials and edges of a bulk crystal in our DFT code, 2 runs (5 to 10 atoms): 4 to 10 s each on 16 vCPUs (AMD EPYC).", "HSE06 band edges of a bulk crystal in our DFT code, 2 runs (5 to 10 atoms): 10 to 11 s each on 16 vCPUs (AMD EPYC).", "r²SCAN+rVV10 relaxation of a slab in our DFT code, 7 runs (50 to 100 atoms): 35 to 443 s each on 16 vCPUs (AMD EPYC).", "r²SCAN+rVV10 single point of a slab in our DFT code, 7 runs (50 to 100 atoms): 18 to 138 s each on 16 vCPUs (AMD EPYC, Intel Xeon)."]}